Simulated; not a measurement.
{"material": "P4/nmm ZrS(001) on F-43m GaSb(110)", "family": "metals on semiconductors and insulators", "design": {"substrate": "GaSb", "film": "ZrS", "fit": 1}, "method": "One abrupt interface between two stoichiometric slabs in vacuum, at 0 K, with the film strained to the substrate. Indices are on the axes of each space group's standard setting. Each crystal was relaxed beforehand in r²SCAN+rVV10 in VASP. The learned potential PET-MAD ranked its faces and endings, and with D3 chose the arrangement, and but for magnetic metals and some other magnets set the film's thinning and inner displacements and each slab's far face, which DFT holds as they are. r²SCAN+rVV10 in our DFT code (PAW, 480 eV, dipole correction) relaxed up to 6 Å on each side of the interface, and the same atoms of each slab alone, for up to three pairs of endings. The values are those of the pair with the highest work of separation less the cost of its two cuts, which is the potential's less what the bare slabs gain in DFT. Band edges are those of the unstrained bulk crystals in HSE06, plus any spin–orbit shift from r²SCAN in VASP, lined up by the atoms' potentials in each slab's middle, and followed to the interface along any field there.", "check_against_measurements": {"summary": "The barriers were compared with published measurements on 249 pairs, whatever face was measured and with a pair's two barriers related by its measured gap, and were 0.45 eV off for electrons and 0.53 for holes (root mean square), with the largest misses on wide gaps. Their differences between two substrates under one metal beat predicting none, though for electrons only narrowly without the gaps of over 5 eV, but those between two metals on one substrate didn't: they were 0.44 eV off against 0.38, though 70% of those measured at 0.2 eV or more had the right sign. The works were compared with those of 62 pairs, mostly from liquid drops on ceramics or glass and then raised by 28% (the median by which the solid metals' calculated surface energies exceed their liquids' measured surface tensions), and were 0.76 J/m² too high on average, most of all on nitrides, SiC and diamond, and their differences were worse than predicting none (1.04 against 0.54 J/m²). The dipole is unchecked. Where two metals' barriers were calculated to differ by 0.65 eV or more, the measured difference was typically a third of that, so a ranking of metals is the calculation's, and may not hold in real contacts. The 25 electron barriers that were calculated at 0.6 eV or less, with 1.5 eV or more for holes, were 0.5 eV too low on average. About a fifth of the library was added after this comparison: most of its magnets, ordered alloys and semimetals, every crystal of over 24 atoms, and those with Pr, Nd or a noble gas. Eleven electron barriers with those metals, seven of them Cr's, were then 0.77 eV off, or 0.43 without Cr on BN, which was 2.2 eV too low. Three more were stopped unfinished.", "properties": {"electron barrier": {"bar": "missed, with an error in a change of substrate of 0.63 eV, against a bar of 0.40 and 1.31 for predicting no change", "least_change_taken_as_resolved": "0.65 eV"}, "hole barrier": {"bar": "missed, with an error in a change of substrate of 0.80 eV, against a bar of 0.40 and 1.71 for predicting no change", "least_change_taken_as_resolved": "0.8 eV"}}, "failed": {"a barrier's change between two metals on one substrate": "an error of 0.44 eV, against a bar of 0.40 and 0.38 for predicting no change", "work of separation": "an error in a change of 1.04 J/m², against a bar of 0.45 and 0.54 for predicting no change"}}, "known_limit": "Against measurements of liquid metals on crystals with a gap, this method's works of separation did worse than predicting no change. They are those of ideal, clean faces, and can be many times the measured ones, above all on diamond, SiC and nitrides. Our DFT code often warns that a k-mesh, which is shifted off Γ, lacks the crystal's symmetry. For 107 bulk crystals with that warning, the HSE06 gaps were within 0.1 eV of VASP's. Its effect on the slabs is untested.", "warnings": ["Nothing tests how far the two crystals would react in time, or whether this interface could be grown. Other faces, endings or oxygen contents can give very different values."], "substrate": {"formula": "GaSb", "space_group": "F-43m", "lattice_lengths_A": [6.11, 6.11, 6.11], "face": "(110)", "cells_in_the_ending": 1, "outer_planes_before_relaxing": "GaSb, GaSb at 2.2 Å", "on_the_relaxed_bare_face": "each element's outermost atom lies at a depth of 0.0 Å for Sb and 0.8 Å for Ga", "hse06_gap_eV": 0.61, "r2scan_rvv10_gap_without_spin_orbit_coupling_eV": 0.49, "spin_orbit_coupling_included": true, "bare_ionisation_energy_eV": 4.57, "bare_electron_affinity_eV": 3.96}, "film": {"formula": "ZrS", "space_group": "P4/nmm", "lattice_lengths_A": [3.592, 3.592, 5.526], "face": "(001)", "cells_in_the_ending": 1, "outer_planes_before_relaxing": "S, Zr at 0.6 Å, Zr at 2.7 Å", "on_the_relaxed_bare_face": "each element's outermost atom lies at a depth of 0.0 Å for S and 0.7 Å for Zr", "note": "The lattice lengths are the unstrained crystal's, and the bare levels the strained film's.", "bare_work_function_eV": 3.31}, "fit": "6 cells of ZrS(001) on 3 of GaSb(110), with [100] along [1-1-2], in 79.2 Å² and 138 atoms; the film is strained by +4.2% and −1.8% in the plane and −1.9% along its normal", "values": {"electron_barrier_eV": 0.5, "hole_barrier_eV": 0.12, "work_of_separation_J_per_m2": 0.64, "shortest_distance_across_A": 2.9, "interface_dipole_eV": -1.14}, "standard_errors": {}, "definitions": {"electron_barrier_eV": "The substrate's conduction edge less the Fermi level.", "hole_barrier_eV": "The Fermi level less the substrate's valence edge.", "work_of_separation_J_per_m2": "The energy to part the interface into two relaxed slabs, with the film still strained.", "shortest_distance_across_A": "The shortest distance between an atom of the substrate and one of the film.", "interface_dipole_eV": "How far joining raises the film's levels against the substrate's, from where a common vacuum level puts them."}, "search": ["the learned potential PET-MAD, with D3's dispersion, relaxed 32 placings, and has a work of separation of 0.49 J/m² for this one", "GaSb ends, before relaxing and in one cell of its face, in GaSb, GaSb at 2.2 Å", "ZrS ends, before relaxing and in one cell of its face, in S, Zr at 0.6 Å, Zr at 2.7 Å"], "other_endings": [], "bonding": "shortest distance across 2.90 Å (Zr–Ga, the film's atom first); contacts within 1.17 times their covalent radii and 0.7 Å of both atoms' shortest: Zr–Ga 1.3 per nm² at 2.90 Å, Zr–Sb 3.8 per nm² at 3.09–3.33 Å", "structure": {"cell_A": [[4.32, 6.11, 0.0], [-8.64, 6.11, 0.0], [0.0, 0.0, 51.84]], "symbols": "Ga Sb Ga Sb Ga Sb Ga Sb Ga Sb Ga Sb Ga Sb Ga Sb Ga Sb Ga Sb Ga Sb Ga Sb Ga Sb Ga Sb Ga Sb Ga Sb Ga Sb Ga Sb Ga Sb Ga Sb Ga Sb Ga Sb Ga Sb Ga Sb Ga Sb Ga Sb Ga Sb Ga Sb Ga Sb Ga Sb Ga Sb Ga Sb Ga Sb S Zr Zr S S Zr Zr S S Zr Zr S S Zr Zr S S Zr Zr S S Zr Zr S S Zr Zr S S Zr Zr S S Zr Zr S S Zr Zr S S Zr Zr S S Zr Zr S S Zr Zr S S Zr Zr S S Zr Zr S S Zr Zr S S Zr Zr S S Zr Zr S", "substrate_atoms": 66, "positions_from_the_learned_potential_A": [[-0.01, 6.57, 7.35], [-2.17, 7.85, 6.57], [-2.16, 9.14, 8.91], [-4.32, 4.57, 9.04], [-4.32, 6.12, 11.18], [-2.16, 7.66, 11.14], [-2.16, 9.16, 13.32], [-4.32, 10.69, 13.32], [-4.32, 6.11, 15.48], [-2.16, 7.64, 15.48], [-2.16, 9.16, 17.64], [-4.32, 10.69, 17.64], [-4.32, 6.11, 19.8], [-2.16, 7.64, 19.8], [-2.16, 9.16, 21.96], [-4.32, 10.69, 21.96], [-4.32, 6.08, 24.14], [-2.19, 7.64, 24.13], [-2.25, 9.15, 26.32], [-4.28, 10.83, 26.37], [-4.36, 6.51, 27.89], [-2.03, 7.47, 28.4], [-4.33, 6.57, 7.35], [-6.49, 7.85, 6.57], [-6.48, 9.14, 8.91], [-4.32, 10.68, 9.04], [0.0, 0.01, 11.18], [-6.48, 7.66, 11.14], [-6.48, 9.16, 13.32], [0.0, 4.58, 13.32], [0.0, 0.0, 15.48], [-6.48, 7.64, 15.48], [2.16, 3.05, 17.64], [0.0, 4.58, 17.64], [0.0, 0.0, 19.8], [-6.48, 7.64, 19.8], [-6.48, 9.16, 21.96], [0.0, 4.58, 21.96], [-8.61, 6.13, 24.13], [-6.45, 7.66, 24.11], [2.2, 3.23, 26.15], [-0.05, 4.55, 26.24], [-8.5, 6.27, 28.57], [-6.41, 8.02, 28.4], [-0.01, 0.46, 7.35], [-2.17, 1.74, 6.57], [-2.16, 3.03, 8.91], [0.0, 4.57, 9.04], [0.0, 6.12, 11.18], [-2.16, 1.55, 11.14], [-2.16, 3.05, 13.32], [-4.32, 4.58, 13.32], [0.0, 6.11, 15.48], [2.16, 7.64, 15.48], [-2.16, 3.05, 17.64], [-4.32, 4.58, 17.64], [0.0, 6.11, 19.8], [2.16, 7.64, 19.8], [-2.16, 3.05, 21.96], [-4.32, 4.58, 21.96], [-0.03, 6.12, 24.13], [2.15, 7.63, 24.12], [-2.16, 2.97, 26.35], [-4.35, 4.47, 26.26], [0.05, 5.71, 28.6], [2.09, 7.5, 28.45], [-5.2, 3.89, 45.27], [-0.53, 7.46, 44.58], [-5.19, 3.9, 42.61], [-0.51, 7.47, 41.96], [-5.19, 3.91, 39.66], [-0.51, 7.48, 39.12], [-5.19, 3.92, 37.0], [-0.51, 7.48, 36.46], [-5.19, 3.91, 34.18], [-0.5, 7.47, 33.74], [-5.22, 3.86, 31.59], [-0.48, 7.5, 31.22], [-2.32, 1.86, 45.27], [2.35, 5.42, 44.58], [-2.31, 1.87, 42.61], [2.37, 5.43, 41.96], [-2.31, 1.88, 39.66], [2.37, 5.44, 39.12], [-2.31, 1.88, 37.0], [2.37, 5.44, 36.46], [-2.3, 1.87, 34.15], [2.37, 5.42, 33.68], [-2.3, 1.91, 31.44], [2.36, 5.38, 31.16], [-8.08, 5.93, 45.27], [-3.41, 9.49, 44.58], [-8.07, 5.94, 42.61], [-3.39, 9.51, 41.96], [-8.07, 5.95, 39.66], [-3.39, 9.52, 39.12], [-8.07, 5.95, 37.0], [-3.39, 9.52, 36.46], [-8.07, 5.93, 34.12], [-3.39, 9.51, 33.6], [-8.08, 5.96, 31.42], [-3.42, 9.55, 31.0], [-3.04, 6.95, 45.27], [-2.69, 4.4, 44.58], [-3.03, 6.96, 42.61], [-2.67, 4.41, 41.96], [-3.03, 6.97, 39.66], [-2.67, 4.42, 39.12], [-3.03, 6.97, 37.0], [-2.67, 4.43, 36.46], [-3.04, 6.94, 34.09], [-2.68, 4.4, 33.54], [-3.0, 7.03, 31.38], [-2.73, 4.44, 30.91], [-0.16, 4.91, 45.27], [0.19, 2.37, 44.58], [-0.15, 4.92, 42.61], [0.21, 2.38, 41.96], [-0.15, 4.93, 39.66], [0.21, 2.39, 39.12], [-0.14, 4.94, 37.0], [0.21, 2.39, 36.46], [-0.17, 4.9, 34.11], [0.21, 2.37, 33.66], [-0.19, 4.96, 31.41], [0.19, 2.41, 31.11], [-5.92, 8.98, 45.27], [-5.57, 6.44, 44.58], [-5.91, 9.0, 42.61], [-5.55, 6.45, 41.96], [-5.91, 9.0, 39.66], [-5.55, 6.46, 39.12], [-5.91, 9.01, 37.0], [-5.55, 6.46, 36.46], [-5.9, 8.99, 34.11], [-5.55, 6.43, 33.62], [-5.93, 8.88, 31.41], [-5.53, 6.35, 31.05]], "relaxed_positions_A": [[-0.01, 6.57, 7.35], [-2.17, 7.85, 6.57], [-2.16, 9.14, 8.91], [-4.32, 4.57, 9.04], [-4.32, 6.12, 11.18], [-2.16, 7.66, 11.14], [-2.16, 9.16, 13.32], [-4.32, 10.69, 13.32], [-4.32, 6.11, 15.48], [-2.16, 7.64, 15.48], [-2.16, 9.16, 17.64], [-4.32, 10.69, 17.64], [-4.32, 6.11, 19.8], [-2.16, 7.64, 19.8], [-2.16, 9.16, 21.96], [-4.32, 10.69, 21.96], [-4.33, 6.09, 24.12], [-2.18, 7.64, 24.14], [-2.24, 9.06, 26.39], [-4.3, 10.72, 26.31], [-4.35, 6.41, 27.84], [-2.09, 7.44, 28.49], [-4.33, 6.57, 7.35], [-6.49, 7.85, 6.57], [-6.48, 9.14, 8.91], [-4.32, 10.68, 9.04], [0.0, 0.01, 11.18], [-6.48, 7.66, 11.14], [-6.48, 9.16, 13.32], [0.0, 4.58, 13.32], [0.0, 0.0, 15.48], [-6.48, 7.64, 15.48], [2.16, 3.05, 17.64], [0.0, 4.58, 17.64], [0.0, 0.0, 19.8], [-6.48, 7.64, 19.8], [-6.48, 9.16, 21.96], [0.0, 4.58, 21.96], [-8.64, 6.12, 24.11], [-6.46, 7.64, 24.11], [2.1, 3.16, 26.17], [-0.02, 4.67, 26.3], [-8.62, 6.6, 28.06], [-6.36, 7.95, 28.49], [-0.01, 0.46, 7.35], [-2.17, 1.74, 6.57], [-2.16, 3.03, 8.91], [0.0, 4.57, 9.04], [0.0, 6.12, 11.18], [-2.16, 1.55, 11.14], [-2.16, 3.05, 13.32], [-4.32, 4.58, 13.32], [0.0, 6.11, 15.48], [2.16, 7.64, 15.48], [-2.16, 3.05, 17.64], [-4.32, 4.58, 17.64], [0.0, 6.11, 19.8], [2.16, 7.64, 19.8], [-2.16, 3.05, 21.96], [-4.32, 4.58, 21.96], [-0.01, 6.13, 24.12], [2.16, 7.65, 24.13], [-2.1, 3.06, 26.3], [-4.37, 4.42, 26.2], [0.11, 5.81, 28.7], [2.06, 7.76, 28.52], [-4.94, 4.21, 45.4], [-0.26, 7.77, 44.7], [-4.92, 4.22, 42.74], [-0.24, 7.78, 42.09], [-4.92, 4.23, 39.79], [-0.24, 7.79, 39.25], [-4.92, 4.23, 37.13], [-0.24, 7.8, 36.59], [-4.9, 4.28, 34.28], [-0.28, 7.84, 33.79], [-4.95, 4.11, 31.71], [-0.18, 7.77, 31.22], [-2.06, 2.17, 45.4], [2.62, 5.74, 44.7], [-2.04, 2.18, 42.74], [2.64, 5.75, 42.09], [-2.04, 2.19, 39.79], [2.64, 5.76, 39.25], [-2.04, 2.2, 37.13], [2.64, 5.76, 36.59], [-2.04, 2.17, 34.25], [2.63, 5.75, 33.76], [-2.03, 2.22, 31.55], [2.7, 5.71, 31.21], [-7.82, 6.24, 45.4], [-3.14, 9.81, 44.7], [-7.8, 6.26, 42.74], [-3.12, 9.82, 42.09], [-7.8, 6.26, 39.79], [-3.12, 9.83, 39.25], [-7.8, 6.27, 37.13], [-3.12, 9.83, 36.59], [-7.82, 6.25, 34.24], [-3.08, 9.78, 33.73], [-7.72, 6.4, 31.63], [-3.17, 9.94, 31.11], [-2.78, 7.26, 45.4], [-2.42, 4.72, 44.7], [-2.76, 7.27, 42.74], [-2.4, 4.73, 42.09], [-2.76, 7.28, 39.79], [-2.4, 4.74, 39.25], [-2.76, 7.29, 37.13], [-2.4, 4.74, 36.59], [-2.78, 7.24, 34.24], [-2.33, 4.68, 33.75], [-2.68, 7.44, 31.53], [-2.45, 4.79, 31.16], [0.1, 5.23, 45.4], [0.46, 2.68, 44.7], [0.12, 5.24, 42.74], [0.48, 2.69, 42.09], [0.12, 5.25, 39.79], [0.48, 2.7, 39.25], [0.12, 5.25, 37.13], [0.48, 2.7, 36.59], [0.13, 5.27, 34.24], [0.49, 2.72, 33.74], [0.12, 5.22, 31.54], [0.44, 2.73, 31.12], [-5.66, 9.3, 45.4], [-5.3, 6.75, 44.7], [-5.64, 9.31, 42.74], [-5.28, 6.77, 42.09], [-5.64, 9.32, 39.79], [-5.28, 6.78, 39.25], [-5.64, 9.32, 37.13], [-5.28, 6.78, 36.59], [-5.62, 9.35, 34.22], [-5.33, 6.85, 33.78], [-5.71, 9.16, 31.53], [-5.17, 6.66, 31.23]], "largest_force_eV_per_A": 0.064}, "run_times": ["structure search with the learned potential PET-MAD and D3 (138 atoms): 194 s on 16 vCPUs (AMD EPYC).", "r²SCAN+rVV10 potentials and edges of a bulk crystal in our DFT code (2 atoms): 4 s on 16 vCPUs (AMD EPYC).", "HSE06 band edges of a bulk crystal in our DFT code (2 atoms): 8 s on 16 vCPUs (AMD EPYC).", "r²SCAN+rVV10 relaxation of a slab in our DFT code, 3 runs (66 to 138 atoms): 69 to 791 s each on 16 vCPUs (AMD EPYC).", "r²SCAN+rVV10 single point of a slab in our DFT code, 3 runs (66 to 138 atoms): 81 to 422 s each on 16 vCPUs (AMD EPYC)."]}